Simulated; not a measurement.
{"material": "Ia-3d Gd₃Ga₅O₁₂(110) on P-4m2 AlInAs₂(112) [zincblende (110)]", "family": "junctions of semiconductors and insulators", "design": {"substrate": "AlInAs2", "film": "Gd3Ga5O12", "fit": 1}, "method": "One abrupt interface between two stoichiometric slabs in vacuum, at 0 K, with the film strained to the substrate. Indices are on the axes of each space group's standard setting. Each crystal was relaxed beforehand in r²SCAN+rVV10 in VASP. The learned potential PET-MAD ranked its faces and endings, and with D3 chose the arrangement, and but for magnetic metals and some other magnets set the film's thinning and inner displacements and each slab's far face, which DFT holds as they are. r²SCAN+rVV10 in our DFT code (PAW, 480 eV, dipole correction) relaxed up to 6 Å on each side of the interface, and the same atoms of each slab alone, for up to three pairs of endings. The values are those of the pair with the highest work of separation less the cost of its two cuts, which is the potential's less what the bare slabs gain in DFT. Band edges are those of the unstrained bulk crystals in HSE06, plus any spin–orbit shift from r²SCAN in VASP, lined up by the atoms' potentials in each slab's middle, and followed to the interface along any field there.", "check_against_measurements": {"summary": "The valence offsets were compared with published measurements on 103 pairs, whatever face was measured, and the conduction offsets on 40, many of them derived from measured gaps. They were 0.91 and 0.93 eV off (root mean square). Half of the valence offsets were within 0.38 eV, but 19 missed by over 1 eV, and the worst by 3.9 eV. Sorted afterwards, those with a face that is said to be made neutral by a partly filled plane, or with a warning of a field, did no better than predicting no change, and those with a gap of over 6 eV were about 1.2 eV off. The work and the dipole are unchecked. About a fifth of the library was added after this comparison: most of its magnets, ordered alloys and semimetals, every crystal of over 24 atoms, and those with Pr, Nd or a noble gas.", "properties": {"valence offset": {"bar": "missed, with a mean error in a change of 0.92 eV, against a bar of 0.35 and 1.76 for predicting no change", "least_change_taken_as_resolved": "0.95 eV"}, "conduction offset": {"bar": "missed, with a mean error in a change of 0.70 eV, against a bar of 0.35 and 1.42 for predicting no change", "least_change_taken_as_resolved": "0.95 eV"}}}, "known_limit": "Where our DFT code holds a lanthanide's 4f shell in the core, it uses pslibrary's PAW files with an added f projector. That projector was set by agreement with VASP, so a repeat in VASP isn't wholly independent.", "warnings": ["The 4f electrons of Gd are held in the core, as for a trivalent atom, by pslibrary's PAW files with an added f projector that was set by agreement with VASP.", "AlInAs₂ is a small ordered cell, which stands for a crystal whose mixed atoms are usually disordered. Its gap and band edges may differ from a random one's by a few tenths of an eV.", "Only those faces of Gd₃Ga₅O₁₂ that have small cells were tried, so it may have one of lower energy.", "Nothing tests how far the two crystals would react in time, or whether this interface could be grown. Other faces, endings or oxygen contents can give very different values."], "caution": "Some of these results are doubtful; see the notes after them.", "substrate": {"formula": "AlInAs2", "space_group": "P-4m2", "lattice_lengths_A": [4.14, 4.14, 5.898], "face": "(112)", "cells_in_the_ending": 1, "outer_planes_before_relaxing": "AlInAs₂, AlInAs₂ at 2.2 Å", "on_the_relaxed_bare_face": "each element's outermost atom lies at a depth of 0.0 Å for As, 0.7 Å for In and 0.8 Å for Al", "hse06_gap_eV": 1.4, "r2scan_rvv10_gap_without_spin_orbit_coupling_eV": 1.22, "spin_orbit_coupling_included": true, "bare_ionisation_energy_eV": 5.35, "bare_electron_affinity_eV": 3.95}, "film": {"formula": "Gd3Ga5O12", "space_group": "Ia-3d", "lattice_lengths_A": [12.321, 12.321, 12.321], "face": "(110)", "cells_in_the_ending": 1, "outer_planes_before_relaxing": "O, GdGa at 0.4 Å, O₃ at 0.9 Å, Gd₂Ga₂O₄ at 1.6 Å (the cut goes through a plane of O₄, and leaves it partly filled, with O)", "on_the_relaxed_bare_face": "each element's outermost atom lies at a depth of 0.0 Å for O, 0.7 Å for Ga and 0.9 Å for Gd", "note": "The lattice lengths are the unstrained crystal's, and the bare levels the strained film's.", "hse06_gap_eV": 5.2, "r2scan_rvv10_gap_without_spin_orbit_coupling_eV": 4.09, "spin_orbit_coupling_included": true, "bare_ionisation_energy_eV": 7.43, "bare_electron_affinity_eV": 2.23}, "fit": "1 cell of Gd₃Ga₅O₁₂(110) on 2 of AlInAs₂(112), with [1-11] along [20-1], in 97.3 Å² and 288 atoms; the film is strained by −4.6% and −5.0% in the plane and +4.0% along its normal", "values": {"valence_offset_eV": -2.41, "conduction_offset_eV": 1.39, "work_of_separation_J_per_m2": 1.19, "shortest_distance_across_A": 1.72, "interface_dipole_eV": -0.33, "alignment": "straddling (type I), with the lower conduction edge in AlInAs₂ and the higher valence edge in AlInAs₂"}, "standard_errors": {}, "definitions": {"valence_offset_eV": "The film's valence edge less the substrate's.", "conduction_offset_eV": "The film's conduction edge less the substrate's.", "work_of_separation_J_per_m2": "The energy to part the interface into two relaxed slabs, with the film still strained.", "shortest_distance_across_A": "The shortest distance between an atom of the substrate and one of the film.", "interface_dipole_eV": "How far joining raises the film's levels against the substrate's, from where a common vacuum level puts them."}, "search": ["the learned potential PET-MAD, with D3's dispersion, relaxed 32 placings, and has a work of separation of 1.37 J/m² for this one", "AlInAs₂ ends, before relaxing and in one cell of its face, in AlInAs₂, AlInAs₂ at 2.2 Å", "Gd₃Ga₅O₁₂ ends, before relaxing and in one cell of its face, in O, GdGa at 0.4 Å, O₃ at 0.9 Å, Gd₂Ga₂O₄ at 1.6 Å (the cut goes through a plane of O₄, and leaves it partly filled, with O)", "AlInAs₂'s indices are on its ordered cell's axes, and its (112) is the (110) face of its parent zincblende", "the potential has no spin, and was given Y in place of Gd"], "other_endings": [], "bonding": "shortest distance across 1.72 Å (O–Al, the film's atom first); contacts within 1.17 times their covalent radii and 0.7 Å of both atoms' shortest: O–Al 2.1 per nm² at 1.72–1.79 Å, O–In 1.0 per nm² at 2.21 Å, Ga–As 2.1 per nm² at 2.33–2.51 Å, Gd–As 2.1 per nm² at 2.92–2.99 Å", "structure": {"cell_A": [[5.855, 8.311, 0.0], [-5.855, 8.311, 0.0], [0.0, 0.0, 60.48]], "symbols": "As In Al As As In Al As As In Al As As In Al As As In Al As As In Al As As In Al As As In Al As As In Al As As In Al As As In Al As As In Al As As In Al As As In Al As As In Al As As In Al As As In Al As As In Al As As In Al As As In Al As As In Al As As In Al As O Gd Ga O O O Gd Gd Ga Ga O O O O O O O O Ga Ga Ga Ga O O O O O O O O Gd Gd Ga Ga O O O O Gd Gd Ga Ga O O O O Gd Gd Ga Ga O O O O O O O O Ga Ga Ga Ga O O O O O O O O Gd Gd Ga Ga O O O O Gd Gd Ga Ga O O O O Gd Gd Ga Ga O O O O O O O O Ga Ga Ga Ga O O O O O O O O Gd Gd Ga Ga O O O O Gd Gd Ga Ga O O O O Gd Gd Ga Ga O O O O O O O O Ga Ga Ga Ga O O O O O O O O Gd Gd Ga Ga O O O O Gd Gd Ga Ga O O O O Gd Gd Ga Ga O O O O O O O O Ga Ga Ga Ga O O O O O O O O Gd Gd Ga Ga O O O Gd Ga O", "substrate_atoms": 88, "positions_from_the_learned_potential_A": [[-1.55, 10.13, 7.42], [-0.42, 4.05, 8.19], [5.42, 8.14, 8.23], [4.11, 6.2, 7.6], [1.46, 8.08, 9.75], [-2.91, 10.24, 9.7], [2.93, 6.1, 9.75], [1.48, 4.1, 9.94], [-1.48, 14.33, 11.79], [-0.02, 8.2, 11.92], [-0.01, 4.03, 11.92], [-1.5, 10.36, 11.96], [1.46, 3.96, 13.88], [2.93, 6.12, 13.97], [-2.93, 10.28, 13.97], [1.46, 8.29, 14.06], [-1.46, 10.21, 15.96], [-0.0, 12.37, 16.05], [0.0, 8.22, 16.05], [-1.46, 14.54, 16.14], [1.46, 8.14, 18.04], [-2.93, 10.31, 18.13], [2.93, 6.16, 18.13], [1.46, 4.17, 18.22], [-1.46, 14.39, 20.12], [0.0, 8.25, 20.21], [-0.0, 12.4, 20.21], [-1.46, 10.42, 20.29], [1.46, 4.02, 22.19], [2.93, 6.19, 22.28], [-2.93, 10.34, 22.28], [-4.39, 8.35, 22.37], [-1.42, 10.29, 24.22], [0.0, 4.03, 24.38], [-0.06, 8.25, 24.34], [4.41, 6.34, 24.41], [1.25, 8.13, 26.38], [-2.67, 10.44, 26.53], [2.84, 6.24, 26.3], [1.54, 4.18, 26.46], [4.07, 6.21, 28.31], [-0.07, 16.43, 27.9], [0.07, 4.07, 28.45], [-1.24, 10.6, 28.72], [4.31, 10.13, 7.42], [-0.42, 12.36, 8.19], [-0.43, 8.14, 8.23], [-1.75, 6.2, 7.6], [-4.4, 8.08, 9.75], [2.95, 10.24, 9.7], [-2.93, 6.1, 9.75], [1.48, 12.41, 9.94], [-1.48, 6.02, 11.79], [-0.02, 16.51, 11.92], [-0.01, 12.34, 11.92], [4.35, 10.36, 11.96], [1.46, 12.27, 13.88], [-2.93, 6.12, 13.97], [2.93, 10.28, 13.97], [-4.39, 8.29, 14.06], [4.39, 10.21, 15.96], [-0.0, 4.06, 16.05], [0.0, 16.53, 16.05], [-1.46, 6.23, 16.14], [-4.39, 8.14, 18.04], [2.93, 10.31, 18.13], [-2.93, 6.16, 18.13], [1.46, 12.48, 18.22], [-1.46, 6.08, 20.12], [0.0, 16.56, 20.21], [-0.0, 4.09, 20.21], [-1.46, 2.11, 20.29], [1.46, 12.33, 22.19], [-2.93, 6.19, 22.28], [2.93, 10.34, 22.28], [1.46, 8.35, 22.37], [4.3, 10.24, 24.29], [0.03, 12.48, 24.44], [-5.83, 8.31, 24.35], [-1.45, 6.21, 24.45], [-4.1, 8.2, 26.14], [2.57, 10.34, 26.36], [-2.85, 6.1, 26.5], [1.36, 12.62, 26.73], [-1.45, 5.96, 28.54], [-0.04, 8.23, 28.74], [-0.11, 12.85, 28.87], [-1.33, 2.1, 27.98], [-2.33, 5.51, 52.98], [-0.62, 15.18, 52.29], [-3.4, 6.78, 52.57], [-4.33, 8.27, 53.06], [1.53, 11.85, 51.97], [3.2, 9.73, 52.01], [-2.07, 3.6, 51.76], [1.06, 9.82, 51.49], [-1.81, 11.59, 51.33], [-4.73, 9.64, 51.76], [0.55, 3.05, 51.8], [-1.37, 9.97, 51.81], [3.54, 7.01, 51.14], [1.23, 14.64, 51.22], [-0.87, 13.12, 51.36], [5.63, 8.58, 51.04], [-0.21, 8.02, 50.69], [-0.74, 5.03, 50.61], [0.91, 4.29, 50.34], [3.81, 8.8, 50.44], [0.97, 12.85, 50.49], [-1.85, 8.71, 50.28], [-3.63, 9.35, 50.27], [-3.09, 12.06, 50.15], [2.68, 12.58, 49.67], [2.07, 9.0, 49.59], [4.24, 10.48, 49.56], [0.42, 11.12, 49.65], [1.57, 5.93, 49.31], [-2.57, 7.17, 49.32], [3.83, 5.65, 49.33], [-4.89, 7.69, 49.26], [-1.87, 5.48, 49.28], [0.91, 7.62, 49.31], [0.28, 13.83, 48.86], [4.54, 7.74, 48.78], [-1.65, 9.43, 48.52], [0.68, 3.71, 48.53], [2.43, 10.79, 48.18], [-3.41, 10.76, 48.07], [-0.49, 10.78, 48.13], [-0.53, 2.4, 48.16], [-1.65, 12.11, 47.72], [0.67, 1.11, 47.73], [0.32, 7.67, 47.53], [-1.32, 5.49, 47.51], [-1.96, 7.61, 47.03], [0.96, 5.55, 47.04], [3.92, 7.66, 47.07], [0.9, 13.84, 47.12], [-4.23, 7.19, 47.05], [3.21, 5.99, 47.05], [-1.6, 2.8, 46.75], [0.6, 10.4, 46.75], [2.71, 8.94, 46.68], [2.14, 12.57, 46.68], [2.13, 3.8, 46.15], [-3.13, 9.41, 46.15], [-4.89, 8.68, 45.91], [-1.97, 4.52, 45.91], [-1.97, 12.83, 45.91], [0.96, 8.68, 45.91], [-0.21, 13.56, 45.68], [5.06, 7.95, 45.68], [-0.79, 8.41, 45.15], [-0.21, 4.79, 45.14], [-2.33, 6.25, 45.08], [1.32, 6.95, 45.08], [0.3, 1.84, 44.79], [-1.3, 11.36, 44.79], [3.89, 9.7, 44.78], [0.96, 11.81, 44.78], [-2.01, 9.7, 44.74], [1.0, 3.5, 44.74], [1.61, 9.66, 44.3], [3.24, 11.85, 44.3], [3.57, 5.26, 44.08], [-4.58, 7.94, 44.08], [-0.5, 6.6, 43.65], [-0.5, 14.91, 43.64], [2.41, 6.6, 43.66], [-3.42, 6.61, 43.65], [3.56, 7.93, 43.21], [1.29, 13.59, 43.21], [1.58, 3.54, 42.99], [-2.59, 9.66, 42.99], [-1.96, 11.81, 42.52], [0.96, 1.39, 42.52], [-2.0, 3.51, 42.56], [0.99, 9.69, 42.56], [0.3, 11.37, 42.52], [4.55, 10.15, 42.51], [-2.35, 6.94, 42.22], [1.35, 6.26, 42.22], [-0.78, 4.81, 42.16], [-0.22, 8.39, 42.16], [-0.2, 16.24, 41.62], [-0.81, 13.58, 41.62], [0.96, 12.83, 41.39], [-1.97, 8.68, 41.39], [0.96, 4.52, 41.38], [3.89, 8.68, 41.38], [2.12, 9.42, 41.15], [2.73, 12.09, 41.15], [2.71, 4.24, 40.61], [-3.71, 8.96, 40.61], [-1.58, 10.41, 40.56], [0.58, 2.79, 40.55], [1.62, 14.3, 40.25], [3.23, 7.21, 40.26], [-1.97, 5.55, 40.25], [0.96, 7.65, 40.25], [-1.93, 13.85, 40.21], [-4.93, 7.66, 40.21], [0.34, 5.51, 39.78], [-1.34, 7.69, 39.78], [4.21, 9.43, 39.56], [0.64, 12.08, 39.56], [-3.43, 10.76, 39.12], [2.42, 10.76, 39.12], [-0.49, 2.45, 39.11], [-0.51, 10.75, 39.12], [-1.65, 3.79, 38.69], [0.64, 9.41, 38.69], [0.31, 16.01, 38.47], [-1.32, 13.81, 38.47], [3.89, 7.65, 37.99], [0.96, 13.86, 37.99], [-1.92, 7.66, 38.03], [0.92, 5.54, 38.03], [1.62, 7.21, 37.98], [-2.63, 5.99, 37.98], [-1.6, 11.11, 37.69], [0.6, 2.09, 37.69], [-3.14, 8.94, 37.62], [2.14, 4.26, 37.62], [2.13, 12.11, 37.09], [2.72, 9.41, 37.09], [0.96, 8.68, 36.86], [-1.97, 12.83, 36.86], [-1.97, 4.52, 36.86], [-4.89, 8.68, 36.86], [-0.21, 5.25, 36.62], [-0.8, 7.95, 36.62], [5.06, 8.41, 36.09], [-0.21, 13.1, 36.09], [3.53, 6.25, 36.02], [-4.53, 6.95, 36.02], [0.28, 10.15, 35.74], [-1.24, 3.07, 35.74], [-1.99, 9.76, 35.76], [1.01, 3.54, 35.67], [3.88, 9.75, 35.72], [1.0, 11.8, 35.67], [-4.27, 9.7, 35.29], [-2.53, 11.89, 35.14], [-2.25, 5.21, 35.02], [1.26, 7.93, 35.07], [-0.52, 14.9, 34.64], [-0.52, 6.63, 34.68], [-3.49, 6.45, 34.62], [2.41, 6.61, 34.64], [-2.36, 7.82, 34.3], [1.22, 5.33, 34.14], [1.59, 11.88, 33.95], [3.19, 9.74, 34.04], [-2.0, 3.53, 33.32], [0.87, 9.76, 33.4], [-1.76, 11.72, 33.24], [0.95, 1.41, 33.56], [0.39, 3.13, 33.46], [-1.5, 9.97, 33.61], [3.48, 7.02, 33.25], [1.31, 14.48, 33.18], [-0.88, 13.32, 33.04], [5.67, 8.36, 33.23], [-0.24, 7.9, 32.59], [-0.84, 5.2, 32.29], [0.96, 4.63, 32.32], [3.82, 8.76, 32.53], [0.86, 12.69, 32.21], [-2.04, 8.45, 32.57], [-3.73, 9.34, 32.19], [-3.11, 12.11, 31.96], [2.62, 12.65, 31.56], [2.1, 8.97, 31.73], [-1.34, 2.08, 31.75], [-0.12, 11.16, 31.93], [1.62, 6.04, 31.23], [-2.66, 7.33, 31.18], [3.77, 5.83, 31.31], [-4.91, 7.43, 31.39], [-2.06, 5.59, 30.92], [0.92, 7.72, 31.11], [0.23, 13.65, 30.44], [4.55, 7.87, 30.89], [0.77, 3.66, 29.96], [-3.6, 10.57, 30.39], [4.8, 9.64, 30.17], [-5.05, 8.99, 29.73]], "relaxed_positions_A": [[-1.55, 10.13, 7.42], [-0.42, 4.05, 8.19], [5.42, 8.14, 8.23], [4.11, 6.2, 7.6], [1.46, 8.08, 9.75], [-2.91, 10.24, 9.7], [2.93, 6.1, 9.75], [1.48, 4.1, 9.94], [-1.48, 14.33, 11.79], [-0.02, 8.2, 11.92], [-0.01, 4.03, 11.92], [-1.5, 10.36, 11.96], [1.46, 3.96, 13.88], [2.93, 6.12, 13.97], [-2.93, 10.28, 13.97], [1.46, 8.29, 14.06], [-1.46, 10.21, 15.96], [0.0, 12.37, 16.05], [0.0, 8.22, 16.05], [-1.46, 14.54, 16.14], [1.46, 8.14, 18.04], [-2.93, 10.31, 18.13], [2.93, 6.16, 18.13], [1.46, 4.17, 18.22], [-1.46, 14.39, 20.12], [0.0, 8.25, 20.21], [0.0, 12.4, 20.21], [-1.46, 10.42, 20.29], [1.46, 4.02, 22.19], [2.93, 6.19, 22.28], [-2.93, 10.34, 22.28], [-4.39, 8.35, 22.37], [-1.43, 10.3, 24.26], [0.01, 4.02, 24.37], [-0.06, 8.25, 24.31], [4.43, 6.33, 24.39], [1.36, 8.12, 26.3], [-2.67, 10.44, 26.56], [2.9, 6.16, 26.29], [1.52, 4.16, 26.5], [4.08, 6.19, 28.33], [-0.1, 16.45, 27.93], [0.1, 4.03, 28.52], [-1.21, 10.6, 28.82], [4.31, 10.13, 7.42], [-0.42, 12.36, 8.19], [-0.43, 8.14, 8.23], [-1.75, 6.2, 7.6], [-4.4, 8.08, 9.75], [2.95, 10.24, 9.7], [-2.93, 6.1, 9.75], [1.48, 12.41, 9.94], [-1.48, 6.02, 11.79], [-0.02, 16.51, 11.92], [-0.01, 12.34, 11.92], [4.35, 10.36, 11.96], [1.46, 12.27, 13.88], [-2.93, 6.12, 13.97], [2.93, 10.28, 13.97], [-4.39, 8.29, 14.06], [4.39, 10.21, 15.96], [0.0, 4.06, 16.05], [0.0, 16.53, 16.05], [-1.46, 6.23, 16.14], [-4.39, 8.14, 18.04], [2.93, 10.31, 18.13], [-2.93, 6.16, 18.13], [1.46, 12.48, 18.22], [-1.46, 6.08, 20.12], [0.0, 16.56, 20.21], [0.0, 4.09, 20.21], [-1.46, 2.11, 20.29], [1.46, 12.33, 22.19], [-2.93, 6.19, 22.28], [2.93, 10.34, 22.28], [1.46, 8.35, 22.37], [4.32, 10.23, 24.29], [0.04, 12.48, 24.42], [-5.81, 8.31, 24.36], [-1.44, 6.2, 24.46], [-4.1, 8.2, 26.2], [2.62, 10.38, 26.33], [-2.85, 6.1, 26.49], [1.36, 12.62, 26.73], [-1.46, 5.93, 28.64], [-0.26, 8.24, 28.34], [-0.06, 12.88, 28.88], [-1.38, 2.12, 28.06], [-2.41, 5.5, 53.14], [-0.7, 15.17, 52.45], [-3.48, 6.77, 52.72], [-4.41, 8.26, 53.21], [1.45, 11.84, 52.12], [3.12, 9.72, 52.16], [-2.15, 3.59, 51.91], [0.97, 9.81, 51.64], [-1.89, 11.58, 51.48], [-4.81, 9.63, 51.92], [0.46, 3.04, 51.95], [-1.46, 9.96, 51.96], [3.45, 7.0, 51.29], [1.15, 14.63, 51.37], [-0.96, 13.11, 51.51], [5.55, 8.57, 51.19], [-0.29, 8.01, 50.84], [-0.82, 5.02, 50.76], [0.83, 4.28, 50.49], [3.73, 8.79, 50.6], [0.89, 12.84, 50.65], [-1.94, 8.7, 50.43], [-3.72, 9.34, 50.43], [-3.17, 12.05, 50.31], [2.6, 12.57, 49.82], [1.99, 8.99, 49.74], [4.15, 10.47, 49.71], [0.34, 11.12, 49.8], [1.49, 5.92, 49.47], [-2.66, 7.16, 49.47], [3.75, 5.64, 49.49], [-4.97, 7.68, 49.41], [-1.96, 5.47, 49.44], [0.82, 7.61, 49.46], [0.2, 13.82, 49.01], [4.46, 7.74, 48.93], [-1.74, 9.42, 48.67], [0.6, 3.7, 48.68], [2.35, 10.78, 48.33], [-3.49, 10.75, 48.22], [-0.58, 10.77, 48.28], [-0.61, 2.39, 48.31], [-1.73, 12.1, 47.87], [0.59, 1.1, 47.88], [0.24, 7.66, 47.68], [-1.41, 5.48, 47.66], [-2.04, 7.6, 47.18], [0.88, 5.54, 47.2], [3.84, 7.65, 47.23], [0.82, 13.83, 47.27], [-4.31, 7.18, 47.2], [3.13, 5.98, 47.21], [-1.69, 2.79, 46.9], [0.52, 10.39, 46.9], [2.63, 8.93, 46.83], [2.05, 12.56, 46.83], [2.04, 3.79, 46.3], [-3.22, 9.4, 46.3], [-4.98, 8.67, 46.07], [-2.05, 4.51, 46.07], [-2.05, 12.83, 46.07], [0.88, 8.67, 46.07], [-0.29, 13.56, 45.83], [4.97, 7.94, 45.83], [-0.87, 8.4, 45.3], [-0.3, 4.78, 45.3], [-2.41, 6.24, 45.23], [1.24, 6.94, 45.23], [0.22, 1.83, 44.94], [-1.39, 11.35, 44.95], [3.81, 9.69, 44.93], [0.87, 11.8, 44.93], [-2.09, 9.69, 44.89], [0.92, 3.49, 44.9], [1.53, 9.65, 44.46], [3.15, 11.84, 44.45], [3.49, 5.25, 44.24], [-4.66, 7.94, 44.24], [-0.59, 6.59, 43.8], [-0.58, 14.9, 43.8], [2.33, 6.59, 43.81], [-3.5, 6.6, 43.81], [3.48, 7.92, 43.36], [1.2, 13.58, 43.36], [1.5, 3.53, 43.15], [-2.67, 9.65, 43.14], [-2.05, 11.8, 42.67], [0.88, 1.38, 42.67], [-2.08, 3.5, 42.71], [0.91, 9.68, 42.71], [0.22, 11.36, 42.67], [4.47, 10.14, 42.67], [-2.43, 6.93, 42.37], [1.27, 6.25, 42.37], [-0.87, 4.8, 42.31], [-0.3, 8.38, 42.31], [-0.28, 16.24, 41.77], [-0.89, 13.57, 41.78], [0.88, 12.82, 41.54], [-2.05, 8.67, 41.54], [0.88, 4.51, 41.54], [3.81, 8.67, 41.54], [2.03, 9.41, 41.3], [2.65, 12.08, 41.3], [2.62, 4.23, 40.76], [-3.79, 8.95, 40.77], [-1.66, 10.4, 40.71], [0.49, 2.78, 40.71], [1.54, 14.29, 40.41], [3.14, 7.2, 40.41], [-2.05, 5.54, 40.41], [0.88, 7.65, 40.41], [-2.02, 13.84, 40.36], [-5.01, 7.65, 40.36], [0.26, 5.5, 39.93], [-1.42, 7.68, 39.93], [4.13, 9.42, 39.71], [0.55, 12.07, 39.71], [-3.51, 10.75, 39.27], [2.34, 10.75, 39.28], [-0.57, 2.44, 39.27], [-0.6, 10.74, 39.27], [-1.73, 3.78, 38.84], [0.56, 9.4, 38.84], [0.23, 16.0, 38.62], [-1.4, 13.8, 38.62], [3.8, 7.64, 38.14], [0.88, 13.85, 38.14], [-2.01, 7.65, 38.18], [0.84, 5.53, 38.18], [1.54, 7.2, 38.13], [-2.71, 5.98, 38.13], [-1.69, 11.1, 37.85], [0.52, 2.08, 37.85], [-3.22, 8.93, 37.78], [2.05, 4.25, 37.78], [2.04, 12.1, 37.25], [2.64, 9.4, 37.25], [0.88, 8.67, 37.01], [-2.05, 12.82, 37.01], [-2.05, 4.52, 37.01], [-4.98, 8.67, 37.01], [-0.29, 5.24, 36.77], [-0.88, 7.94, 36.77], [4.98, 8.4, 36.24], [-0.3, 13.09, 36.24], [3.44, 6.24, 36.17], [-4.61, 6.94, 36.17], [0.21, 10.15, 35.87], [-1.34, 3.05, 35.86], [-2.08, 9.76, 35.9], [0.92, 3.52, 35.81], [3.77, 9.72, 35.85], [0.93, 11.8, 35.83], [-4.37, 9.66, 35.41], [-2.59, 11.91, 35.25], [-2.35, 5.19, 35.18], [1.22, 7.92, 35.24], [-0.6, 14.9, 34.8], [-0.59, 6.61, 34.87], [-3.57, 6.44, 34.78], [2.32, 6.57, 34.78], [-2.45, 7.81, 34.44], [1.14, 5.3, 34.22], [1.5, 11.93, 34.1], [3.1, 9.7, 34.14], [-2.07, 3.53, 33.45], [0.77, 9.82, 33.55], [-1.83, 11.76, 33.36], [0.83, 1.35, 33.69], [0.29, 3.07, 33.56], [-1.6, 9.96, 33.69], [3.06, 7.03, 33.17], [1.26, 14.5, 33.32], [-1.01, 13.42, 33.12], [5.51, 8.32, 33.33], [-0.3, 7.84, 32.83], [-0.87, 5.19, 32.38], [0.89, 4.51, 32.39], [3.73, 8.77, 32.6], [0.8, 12.75, 32.35], [-2.13, 8.44, 32.72], [-3.85, 9.28, 32.33], [-3.2, 12.06, 32.08], [2.55, 12.7, 31.67], [1.97, 9.05, 31.73], [-1.43, 2.07, 31.81], [-0.23, 11.25, 32.09], [1.47, 5.91, 31.11], [-2.66, 7.37, 31.27], [3.72, 5.74, 31.27], [-5.0, 7.4, 31.46], [-2.09, 5.62, 31.04], [1.17, 7.47, 31.83], [0.2, 13.63, 30.48], [4.42, 7.85, 30.97], [0.77, 3.59, 30.03], [-3.61, 10.47, 30.47], [4.71, 9.6, 30.23], [-5.12, 8.95, 29.81]], "largest_force_eV_per_A": 0.024}, "notes_on_the_results": {"warnings": ["In the slab of Gd₃Ga₅O₁₂, the elements' potentials have shifted from the bulk's by amounts that differ by 0.41 eV, and their mean places its edges.", "Gd₃Ga₅O₁₂'s bare levels, and so the dipole, are those of its partly filled plane, and may be far from a real surface's. So may the line-up, where the crystals hardly bond.", "The joined cell has rearranged, moving an atom of Ga in Gd₃Ga₅O₁₂ by 1.3 Å, and another search could end elsewhere.", "The crystals have begun to react or mix, and the values include that. These atoms have lost at least half of their shortest bonds to their own crystal, and are bonded to the other: 1 O of Gd₃Ga₅O₁₂ (from Ga to Al).", "Alone, the slab of Gd₃Ga₅O₁₂ has rearranged, moving an atom of O by 1.9 Å. Its bare levels are that slab's, and the work is measured against it."]}, "run_times": ["structure search with the learned potential PET-MAD and D3 (288 atoms): 1,306 s on 16 vCPUs (AMD EPYC).", "r²SCAN+rVV10 potentials and edges of a bulk crystal in our DFT code (4 atoms): 4 s on 16 vCPUs (AMD EPYC).", "HSE06 band edges of a bulk crystal in our DFT code (4 atoms): 7 s on 16 vCPUs (AMD EPYC).", "r²SCAN+rVV10 potentials and edges of a bulk crystal in our DFT code (80 atoms): 51 s on 16 vCPUs (Intel Xeon).", "HSE06 band edges of a bulk crystal in our DFT code (80 atoms): 494 s on 60 vCPUs (AMD EPYC).", "r²SCAN+rVV10 relaxation of a slab in our DFT code, 3 runs (288 atoms): 2,569 to 5,128 s each on 60 vCPUs (AMD EPYC, Intel Xeon).", "r²SCAN+rVV10 single point of a slab in our DFT code (288 atoms): 1,206 s on 60 vCPUs (Intel Xeon).", "r²SCAN+rVV10 relaxation of a slab in our DFT code (88 atoms): 203 s on 16 vCPUs (Intel Xeon).", "r²SCAN+rVV10 single point of a slab in our DFT code (88 atoms): 58 s on 16 vCPUs (Intel Xeon).", "r²SCAN+rVV10 relaxation of a slab in our DFT code, 2 runs (200 atoms): 2,176 to 4,579 s each on 16 vCPUs (Intel Xeon).", "r²SCAN+rVV10 single point of a slab in our DFT code (200 atoms): 637 s on 16 vCPUs (AMD EPYC)."]}